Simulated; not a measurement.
{"formula": "CeMoN3", "space_group": "Pnma", "property": "plasma frequency and Fermi velocity", "method": {"name": "r²SCAN", "program": "The DFT code and BoltzTraP2 26.3.1", "known_error": "In our tests on 28 metals, its plasma frequencies missed the measured ones by 13% in the median and were mostly too high, most of all in the magnets Fe and FeSn, at 1.7 and 2.6 times the measured."}, "notes": ["BoltzTraP2 interpolated the bands from 999 irreducible k-points. The sums over the Fermi surface are at 300 K, without spin–orbit coupling. The plasma frequency is Drude's, unscreened. All electrons are taken to have one mean free path λ, which isn't calculated. Correlations that make electrons heavier are left out.", "Where Ce's 4f states lie at the Fermi level, their correlation can make the real velocity and plasma frequency far lower.", "The remaining notes are on the crystal's structure and ground state.", "r²SCAN leaves the 4f electron of trivalent Ce at the Fermi level, which can make an insulator a metal. A partly filled 4f shell has several states in r²SCAN, and a calculation can end in one that is up to 0.1 eV per atom above the lowest."], "values": {"plasma_frequency_eV": 3.09, "rms_fermi_velocity_1e5_m_per_s": 2.93, "resistivity_times_mean_free_path_1e-16_ohm_m2": 16.3, "lowest_plasma_frequency_eV": 2.93, "highest_plasma_frequency_eV": 3.2, "resistivity_times_mean_free_path_along_best_axis_1e-16_ohm_m2": 15.6, "resistivity_times_mean_free_path_along_worst_axis_1e-16_ohm_m2": 17.3}, "structure": {"cell": {"a": 5.602, "b": 7.837, "c": 5.5}, "sites": [["Ce", "4c", 0.0497, 0.25, 0.4962], ["Mo", "4a", 0, 0, 0], ["N", "4c", 0.481, 0.25, 0.5784], ["N", "8d", 0.1979, 0.5407, 0.6969]], "relaxed_in": "r²SCAN", "starting_structure": "a guess, made by putting other elements into another crystal's structure, and relaxing or resizing it with learned potentials"}, "ground_state": {"method": "r²SCAN", "program": "dft", "energy_above_hull_meV_per_atom": 0, "magnetic_order": "none"}, "notes_on_the_results": {"notes": ["The plasma frequency is 3.20 eV along b, 3.14 along a and 2.93 along c, with a root mean square of 3.09. On their own k-mesh, these sums have 0.51 states per eV and atom at the Fermi level.", "The resistivity times λ is 15.6 × 10⁻¹⁶ Ω m² along b, 16.1 along a and 17.3 along c, with a harmonic mean of 16.3."]}, "run_times": {"this_property": ["r²SCAN single point with band energies, 8 runs (20 atoms, 200 k-points): from 23 s (bands at 500 k-points) to 55 s (bands at 499 k-points) on 16 vCPUs, summing to 4.9 min.", "BoltzTraP2, band interpolation and Boltzmann transport, 4 runs (20 atoms, 15 bands): from 6 s (156 irreducible k-points) to 11 s (999 irreducible k-points) on 4 vCPUs (AMD EPYC), summing to 30 s.", "Together these used 80 vCPU-minutes."]}}